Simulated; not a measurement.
{"formula": "Zr8C5N3", "space_group": "R-3m", "property": "orbital make-up of the electronic states", "method": {"name": "r²SCAN, with Löwdin's projections of the states", "program": "our DFT code", "known_error": "In our tests on 61 crystals, our DFT code and VASP agreed within 0.05 eV on a centre and 1 point on a share nine times in ten, but another choice of orbitals often changes a share by 10 to 60% of itself, and typically moves a centre by 0.1 eV, or by 0.3 for an early metal's d and 0.7 for a metal's p."}, "notes": ["Our DFT code projects the states on free atoms' orbitals, made orthogonal by Löwdin's method, and our own script averages over energy, so counts and shares are approximate.", "A shell's centre is the mean energy of the middle 80% of its filled states, over all its element's atoms, and its marks are the means around their 10% and 90% points. Its count includes its share of the bonds, so a formally empty shell has one too.", "What a shell has below the lowest energy that is counted, as in the 2s bands of N, O and F, is left out, so its count can be short.", "Energies are from the Fermi level, and states are counted down to −12 eV. A shell may have gaps between its marks, so its centre is a mean and needn't be a level. Weight in a distant band can pull a mark far out, and the centre too.", "Densities of states are of both spins, and are converged to about 5%, except beside narrow peaks and in dips. Those at the Fermi level are averaged over about 0.1 eV, so beside a steep edge they take in its tail.", "The rest of the states lies in shells that aren't named, such as most elements' outer s, or in no orbital, as between the atoms. Most metals' empty p shells aren't projected on, so their neighbours' counts and shares take in part of that weight."], "values": {"filled_shells": {"Zr 4d": {"electrons_per_atom": 2.6, "centre_eV": -3.84, "lower_mark_eV": -8.4, "upper_mark_eV": -1.5}, "C 2p": {"electrons_per_atom": 3.3, "centre_eV": -3.23, "lower_mark_eV": -4.8, "upper_mark_eV": -1.8}, "N 2p": {"electrons_per_atom": 4.2, "centre_eV": -4.64, "lower_mark_eV": -5.7, "upper_mark_eV": -2.7}}, "states_at_the_fermi_level_per_eV_per_atom": 0.23, "mean_states_per_eV_per_atom_in_ranges_from_the_fermi_level": {"−1.5 to 0 eV": 0.14, "−0.3 to 0 eV": 0.2, "0 to 0.3 eV": 0.24, "0 to 1.5 eV": 0.3}, "shares_at_the_fermi_level_percent": {"Zr 4d": 68, "C 2p": 18, "N 2p": 10, "the rest": 4}, "states_at_the_fermi_level_per_eV_per_atom_of_its_element": {"Zr 4d": 0.31, "C 2p": 0.13, "N 2p": 0.12}}, "structure": {"cell": {"a": 6.599, "c": 16.167}, "sites": [["Zr", "6c", 0, 0, 0.2489], ["Zr", "18h", 0.1663, 0.8337, 0.0837], ["C", "3a", 0, 0, 0], ["C", "3b", 0, 0, 0.5], ["C", "9d", 0.5, 0, 0.5], ["N", "9e", 0.5, 0, 0]], "relaxed_in": "r²SCAN", "starting_structure": "a guess, made by putting other elements into another crystal's structure, and relaxing or resizing it with learned potentials"}, "ground_state": {"method": "r²SCAN", "program": "our DFT code", "energy_above_hull_meV_per_atom": 6, "magnetic_order": "none"}, "notes_on_the_results": {"notes": ["Within 1.5 eV of the Fermi level the density of states, per eV and atom and averaged over about 0.1 eV, is highest (0.40) at +1.40 eV. Within 1.5 eV of the Fermi level it is lowest (0.090) at −0.95 eV."]}, "run_times": {"this_property": ["Our DFT code, r²SCAN single point with density of states (16 atoms, 7×7×7 k-mesh, 12×12×12 k-mesh for the density of states): 26 s on 16 vCPUs (AMD EPYC)."]}}